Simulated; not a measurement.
{"formula": "Zr3Rh2Si3", "space_group": "Cmcm", "property": "orbital make-up of the electronic states", "method": {"name": "r²SCAN, with Löwdin's projections of the states", "program": "our DFT code", "known_error": "In our tests on 61 crystals, our DFT code and VASP agreed within 0.05 eV on a centre and 1 point on a share nine times in ten, but another choice of orbitals often changes a share by 10 to 60% of itself, and typically moves a centre by 0.1 eV, or by 0.3 for an early metal's d and 0.7 for a metal's p."}, "notes": ["Our DFT code projects the states on free atoms' orbitals, made orthogonal by Löwdin's method, and our own script averages over energy, so counts and shares are approximate.", "A shell's centre is the mean energy of the middle 80% of its filled states, over all its element's atoms, and its marks are the means around their 10% and 90% points. Its count includes its share of the bonds, so a formally empty shell has one too.", "Energies are from the Fermi level, and states are counted down to −12 eV, or −17 for Zr 4d and Si 3p. A shell may have gaps between its marks, so its centre is a mean and needn't be a level. Weight in a distant band can pull a mark far out, and the centre too.", "Densities of states are of both spins, and are converged to about 5%, except beside narrow peaks and in dips. Those at the Fermi level are averaged over about 0.1 eV, so beside a steep edge they take in its tail.", "The rest of the states lies in shells that aren't named, such as most elements' outer s, or in no orbital, as between the atoms. Most metals' empty p shells aren't projected on, so their neighbours' counts and shares take in part of that weight."], "structure": {"cell": {"a": 3.918, "b": 10.367, "c": 13.059}, "sites": [["Zr", "4c", 0, 0.1392, 0.25], ["Zr", "8f", 0, 0.4281, 0.1177], ["Rh", "8f", 0, 0.2782, 0.582], ["Si", "4c", 0, 0.8397, 0.25], ["Si", "8f", 0, 0.1032, 0.0421]], "relaxed_in": "r²SCAN", "starting_structure": "a guess, made by putting other elements into another crystal's structure, and relaxing or resizing it with learned potentials"}, "values": {"filled_shells": {"Zr 4d": {"electrons_per_atom": 3.1, "centre_eV": -2.15, "lower_mark_eV": -6.1, "upper_mark_eV": -0.3}, "Rh 4d": {"electrons_per_atom": 8.3, "centre_eV": -3.23, "lower_mark_eV": -5.3, "upper_mark_eV": -1.2}, "Si 3p": {"electrons_per_atom": 2.9, "centre_eV": -3.49, "lower_mark_eV": -6.0, "upper_mark_eV": -1.0}}, "states_at_the_fermi_level_per_eV_per_atom": 0.65, "mean_states_per_eV_per_atom_in_ranges_from_the_fermi_level": {"−1.5 to 0 eV": 0.68, "−0.3 to 0 eV": 0.74, "0 to 0.3 eV": 0.52, "0 to 1.5 eV": 0.42}, "shares_at_the_fermi_level_percent": {"Zr 4d": 57, "Rh 4d": 25, "Si 3p": 12, "the rest": 6}, "states_at_the_fermi_level_per_eV_per_atom_of_its_element": {"Zr 4d": 0.97, "Rh 4d": 0.64, "Si 3p": 0.21}}, "ground_state": {"method": "r²SCAN", "program": "our DFT code", "energy_above_hull_meV_per_atom": 16, "magnetic_order": "none"}, "notes_on_the_results": {"notes": ["Within 1.5 eV of the Fermi level the density of states, per eV and atom and averaged over about 0.1 eV, is highest (0.86) at −1.45 eV. Within 1.5 eV of the Fermi level it is lowest (0.29) at +0.65 eV."]}, "run_times": {"this_property": ["Our DFT code, r²SCAN single point with density of states (16 atoms, 300 k-points, 1,620-point k-mesh for the density of states): 45 s on 16 vCPUs (AMD EPYC)."]}}